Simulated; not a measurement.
{"formula": "BaAu11Ge", "space_group": "C2/m", "property": "orbital make-up of the electronic states", "method": {"name": "r²SCAN, with Löwdin's projections of the states", "program": "our DFT code", "known_error": "In our tests on 61 crystals, our DFT code and VASP agreed within 0.05 eV on a centre and 1 point on a share nine times in ten, but another choice of orbitals often changes a share by 10 to 60% of itself, and typically moves a centre by 0.1 eV, or by 0.3 for an early metal's d and 0.7 for a metal's p."}, "notes": ["Our DFT code projects the states on free atoms' orbitals, made orthogonal by Löwdin's method, and our own script averages over energy, so counts and shares are approximate.", "A shell's centre is the mean energy of the middle 80% of its filled states, over all its element's atoms, and its marks are the means around their 10% and 90% points. Its count includes its share of the bonds, so a formally empty shell has one too.", "Energies are from the Fermi level, and states are counted down to −12 eV, or −17 for Ba 5p, Ge 4s and Ge 4p. A shell may have gaps between its marks, so its centre is a mean and needn't be a level. Weight in a distant band can pull a mark far out, and the centre too.", "Densities of states are of both spins, and are converged to about 5%, except beside narrow peaks and in dips. Those at the Fermi level are averaged over about 0.1 eV, so beside a steep edge they take in its tail.", "The empty d shell of Ba is projected on for the shares, and not for the counts.", "The d shell of Ba is wide enough to take in part of the neighbours' states, so its weight at the Fermi level can be too high.", "These states are calculated without spin–orbit coupling, which would split Au 5d and Ba 5p."], "caution": "Some of these results are doubtful; see the notes after them.", "values": {"filled_shells": {"Ba 5p": {"electrons_per_atom": 6.0, "centre_eV": -13.59, "lower_mark_eV": -13.6, "upper_mark_eV": -12.9}, "Au 5d": {"electrons_per_atom": 9.8, "centre_eV": -4.44, "lower_mark_eV": -6.3, "upper_mark_eV": -2.7}, "Ge 4s": {"electrons_per_atom": 1.7, "centre_eV": -9.01, "lower_mark_eV": -10.9, "upper_mark_eV": -1.8}, "Ge 4p": {"electrons_per_atom": 3.1, "centre_eV": -4.22, "lower_mark_eV": -7.4, "upper_mark_eV": -0.6}}, "states_at_the_fermi_level_per_eV_per_atom": 0.25, "mean_states_per_eV_per_atom_in_ranges_from_the_fermi_level": {"−1.5 to 0 eV": 0.28, "−0.3 to 0 eV": 0.28, "0 to 0.3 eV": 0.29, "0 to 1.5 eV": 0.32}, "shares_at_the_fermi_level_percent": {"Au 5d": 24, "Ge 4p": 12, "Ba 5d": 10, "Ge 4s": 3, "the rest": 51}, "states_at_the_fermi_level_per_eV_per_atom_of_its_element": {"Ba 5d": 0.34, "Au 5d": 0.072, "Ge 4s": 0.1, "Ge 4p": 0.4}}, "structure": {"cell": {"a": 5.559, "b": 13.204, "c": 7.224, "beta": 104.31}, "sites": [["Ba", "2a", 0, 0, 0], ["Au", "2c", 0, 0, 0.5], ["Au", "4e", 0.25, 0.25, 0], ["Au", "8j", 0.0672, 0.3912, 0.2263], ["Au", "8j", 0.1193, 0.1845, 0.3484], ["Ge", "2d", 0, 0.5, 0.5]], "relaxed_in": "r²SCAN", "starting_structure": "a guess, made by putting other elements into a known structure and scaling its cell"}, "ground_state": {"method": "r²SCAN", "program": "our DFT code", "energy_above_hull_meV_per_atom": 42, "magnetic_order": "none"}, "notes_on_the_results": {"notes": ["Within 1.5 eV of the Fermi level the density of states, per eV and atom and averaged over about 0.1 eV, is highest (0.37) at +1.05 eV. Within 1.5 eV of the Fermi level it is lowest (0.23) at −1.40 eV.", "The rest of the states lies in shells that aren't named, such as most elements' outer s, or in no orbital, as between the atoms. At the Fermi level it is so large that the named shells are a poor description. Most metals' empty p shells aren't projected on, so their neighbours' counts and shares take in part of that weight."]}, "run_times": {"this_property": ["Our DFT code, r²SCAN single point with density of states, 2 runs (13 atoms, 245 k-points, 1,690-point k-mesh for the density of states): 2.1 to 2.2 min each on 16 vCPUs (Intel Xeon).", "Of these, the runs added for the analysis of the shells (methods run: r²SCAN) used 33 vCPU-minutes.", "Of these, the runs added for the analysis of the Fermi level (methods run: r²SCAN) used 35 vCPU-minutes.", "A calculation may also rest on runs that weren't added for it."]}}